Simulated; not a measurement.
{"formula": "ScMn4Pd15", "space_group": "P4/mmm", "property": "orbital make-up of the electronic states", "method": {"name": "r²SCAN, with Löwdin's projections of the states", "program": "our DFT code", "known_error": "In our tests on 61 crystals, our DFT code and VASP agreed within 0.05 eV on a centre and 1 point on a share nine times in ten, but another choice of orbitals often changes a share by 10 to 60% of itself, and typically moves a centre by 0.1 eV, or by 0.3 for an early metal's d and 0.7 for a metal's p."}, "notes": ["Our DFT code projects the states on free atoms' orbitals, made orthogonal by Löwdin's method, and our own script averages over energy, so counts and shares are approximate.", "A shell's centre is the mean energy of the middle 80% of its filled states, over all its element's atoms, and its marks are the means around their 10% and 90% points. Its count includes its share of the bonds, so a formally empty shell has one too.", "Energies are from the Fermi level, and states are counted down to −12 eV, or −17 for Sc 3d. A shell may have gaps between its marks, so its centre is a mean and needn't be a level. Weight in a distant band can pull a mark far out, and the centre too.", "Densities of states are of both spins, and are converged to about 5%, except beside narrow peaks and in dips. Those at the Fermi level are averaged over about 0.1 eV, so beside a steep edge they take in its tail.", "The rest of the states lies in shells that aren't named, such as most elements' outer s, or in no orbital, as between the atoms. Most metals' empty p shells aren't projected on, so their neighbours' counts and shares take in part of that weight.", "The d shell of Sc is wide enough to take in part of the neighbours' states, so its weight in the filled states and at the Fermi level can be too high.", "The remaining notes are on the crystal's structure and ground state.", "r²SCAN can give a metal moments that are too large, or that the real one lacks, and can choose the wrong order."], "structure": {"cell": {"a": 3.919, "c": 19.568}, "sites": [["Sc", "1a", 0, 0, 0], ["Mn", "2g", 0, 0, 0.2031], ["Mn", "2g", 0, 0, 0.4007], ["Pd", "1c", 0.5, 0.5, 0], ["Pd", "2e", 0, 0.5, 0.5], ["Pd", "2h", 0.5, 0.5, 0.2023], ["Pd", "2h", 0.5, 0.5, 0.4011], ["Pd", "4i", 0, 0.5, 0.1029], ["Pd", "4i", 0, 0.5, 0.3019]], "relaxed_in": "r²SCAN", "starting_structure": "a guess, made by putting other elements into another crystal's structure, and relaxing or resizing it with learned potentials"}, "values": {"filled_shells": {"Sc 3d": {"electrons_per_atom": 1.7, "centre_eV": -2.67, "lower_mark_eV": -4.6, "upper_mark_eV": -0.6}, "Mn 3d": {"electrons_per_atom": 5.4, "centre_eV": -2.97, "lower_mark_eV": -4.7, "upper_mark_eV": -1.1}, "Pd 4d": {"electrons_per_atom": 9.4, "centre_eV": -2.7, "lower_mark_eV": -4.6, "upper_mark_eV": -0.8}}, "states_at_the_fermi_level_per_eV_per_atom": 0.74, "mean_states_per_eV_per_atom_in_ranges_from_the_fermi_level": {"−1.5 to 0 eV": 1.35, "−0.3 to 0 eV": 0.98, "0 to 0.3 eV": 0.55, "0 to 1.5 eV": 0.29}, "shares_at_the_fermi_level_percent": {"Pd 4d": 76, "Mn 3d": 5, "Sc 3d": 2, "the rest": 17}, "states_at_the_fermi_level_per_eV_per_atom_of_its_element": {"Sc 3d": 0.33, "Mn 3d": 0.18, "Pd 4d": 0.75}}, "ground_state": {"method": "r²SCAN", "program": "our DFT code", "energy_above_hull_meV_per_atom": 5, "magnetic_order": "antiferromagnetic"}, "notes_on_the_results": {"notes": ["Within 1.5 eV of the Fermi level the density of states, per eV and atom and averaged over about 0.1 eV, is highest (2.08) at the lower end of that range. Within 1.5 eV of the Fermi level it is lowest (0.14) at +1.35 eV."]}, "run_times": {"this_property": ["Our DFT code, r²SCAN single point with density of states (40 atoms, 243 k-points, 867-point k-mesh for the density of states, spin-polarised): 8.2 min on 16 vCPUs (Intel Xeon)."]}}